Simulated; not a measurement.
{"property": "nucleation of a metal on a surface: a small cluster, flat against heaped", "metal": "Zn", "atoms": 4, "substrate": "α-cristobalite SiO₂(101) with 4.9 single silanols per nm²", "series": ["Zn clusters on α-cristobalite SiO₂(101) with 4.9 single silanols per nm², by the number of atoms", "Clusters of 4 atoms on α-cristobalite SiO₂(101) with 4.9 single silanols per nm², by the metal", "Clusters of 4 Zn atoms, by the substrate"], "slab": "The slab was cut from the bulk crystal, with two sheets of tetrahedra. Its lowest layers are held at the bulk's places, and their cut bonds are capped with H. Its top was annealed with the learned potential PET-MAD-S 1.6, and r²SCAN+rVV10 then chose among several forms. Its cell has 112 atoms.", "method": "Plane-wave PAW DFT, with a dipole correction, a 2×2 k-mesh and 0.03 eV of Gaussian smearing, from which the energies are extrapolated to none. r²SCAN+rVV10 (cutoff 570 eV) chose the structures. PBEsol (510 eV) and rev-vdW-DF2 (510 eV) relaxed those again wherever they give a value, with no wider search. All are on r²SCAN+rVV10's lattice. HSE06+D3(BJ) (510 eV) gives single points on r²SCAN+rVV10's structures. In the DFT code each final energy had a search for lower electronic states with collinear spins, which doesn't try every magnetic order. There is no spin–orbit, zero-point or thermal term, and no vibrations were calculated. The free atom is in each method's lowest state, which needn't be the real atom's.", "search": "The learned potentials PET-MAD-S v1.6.0 and PET-OMat-S v1.0.0 (with D3) and a third one relaxed 490 random, grown and altered starts, and any that split or came within 4.3 Å of its periodic image was dropped. r²SCAN+rVV10 at 450 eV on a 1×1 k-mesh shifted off Γ began to relax 20 of their low structures, and went on with 8, of which 4 had the full settings. A potential also chose some of the relaxations' steps, but every structure here ends on DFT's own forces (at most 0.06 eV/Å, or 0.08 in the other relaxed methods).", "definitions": "A cluster is heaped if an atom sits on top of others, or stands over 1.2 Å above one and clearly further from the slab, so an upright one counts. Any other is called flat, and can be tilted, puckered or even three-dimensional. Either may be a saddle. One under which a bond of the slab has parted counts apart, as reacted. Reactions, alloying and defects weren't searched for. But for their difference, the energies are of the lower of flat and heaped, and a positive binding is a gain.", "known_errors": "This method missed our own marks against measurements. In r²SCAN+rVV10, dimers' binding on metals had a median error of 47% (0.09 eV; always guessing the measured median gives 34%), too strong in 6 of 14, with the right sign in 10 of 11 changes over 0.1 eV. Lone atoms' binding, nearly all on metals, had a median error of 26% (0.53 eV; always guessing the measured median gives 15%), too strong in 21 of 26, with the right sign in 48 of 62 changes over 0.1 eV. Whether the flat cluster of six is the lower gave the observed wetting in 50 of 59 pairs, and wrongly said 'wets' in 9 and 'does not wet' in 0, while guessing that metals alone are wetted gets 50. No nitride, silica or passivated face was among these. A search of twice the effort from another seed, on 25 random pairs of this sort, ended over 0.1 eV lower for 8 of 129 structures and as much higher for 1 (by at most 1.2 eV, or 11% of that one's binding against free atoms). It found 6 forms that the first hadn't, and missed 3. With a denser mesh (and a metal one layer thicker) or a wider sheet, the binding per atom of 12 clusters of four against free atoms moved by at most 0.09 eV (2%). Heaped less flat moved by at most 0.11 eV (10% of its mean size), but for one case whose new search missed the lowest heap, by 2.0 eV.", "note": "Its flat form's atoms differ in height by 1.2 Å, so that form isn't a level layer.", "energies_eV": {"heaped less flat, for the whole cluster (positive if flat is lower)": {"r²SCAN+rVV10": -0.61, "PBEsol": -0.76, "rev-vdW-DF2": -0.28, "HSE06+D3(BJ)": -0.29}, "binding per atom, against lone adatoms": {"r²SCAN+rVV10": 0.34, "PBEsol": 0.4, "rev-vdW-DF2": 0.13, "HSE06+D3(BJ)": 0.09}, "binding of the last atom, against a lone adatom": {"r²SCAN+rVV10": 0.87, "PBEsol": 1.02, "rev-vdW-DF2": 0.36}, "energy per atom over the bulk metal": {"r²SCAN+rVV10": 1.19, "PBEsol": 1.12, "rev-vdW-DF2": 0.85}, "binding per atom, against free atoms": {"r²SCAN+rVV10": 0.5, "PBEsol": 0.46, "rev-vdW-DF2": 0.25, "HSE06+D3(BJ)": 0.37}, "binding against two clusters, of 2 and 2 atoms": {"r²SCAN+rVV10": 1.07, "PBEsol": 1.3, "rev-vdW-DF2": 0.44, "HSE06+D3(BJ)": 0.22}}, "agreement_on_the_sign": {"heaped less flat, for the whole cluster (positive if flat is lower)": "all 4 methods agree", "binding per atom, against lone adatoms": "all 4 methods agree"}, "structures_in_r²SCAN+rVV10": {"surface_cell_ang": [[12.86, 0.0], [-2.05, 12.69]], "flat": {"shape": "three-dimensional", "raised_atoms": 0, "distances_between_neighbours_ang": [2.6, 2.64, 2.66, 2.67], "each_atom's_nearest_in_the_slab_ang": ["H 2.67", "H 3.02, O 3.46", "O 2.90", "O 3.35"], "heights_over_the_clean_slab's_highest_atom_but_H_ang": [2.31, 1.13, 2.36, 1.25], "largest_move_of_a_slab_atom_but_H_ang": 0.36, "bader_charge_e": 0.16, "atoms'_Hirshfeld_moments_muB": [0.0, 0.0, 0.0, 0.0], "moment_of_the_cell_muB": 0.0, "highest_filled_and_lowest_empty_level_on_the_mesh_from_the_vacuum_eV": [-4.82, -2.44], "binding_within_the_cluster_lifted_off_and_frozen_eV": 0.68, "binding_of_that_frozen_cluster_to_the_slab_eV": 0.7, "distance_to_its_periodic_image_ang": 8.3, "atoms_from_its_middle_ang": ["Zn -2.18 -0.19 0.55", "Zn -0.81 1.77 -0.63", "Zn 0.42 -0.22 0.60", "Zn 2.56 -1.36 -0.51"], "nearest_slab_atoms_ang": ["H -3.75 1.22 -1.09", "O -0.56 -1.74 -1.66", "H -1.16 -2.49 -1.52", "O 0.78 -0.08 -3.09"]}, "heaped": {"shape": "three-dimensional", "raised_atoms": 2, "distances_between_neighbours_ang": [2.49, 2.51, 2.55, 2.59, 2.59, 2.6], "each_atom's_nearest_in_the_slab_ang": ["H 4.50", "O 2.26", "H 2.72", "H 2.71"], "heights_over_the_clean_slab's_highest_atom_but_H_ang": [3.55, 1.25, 1.71, 2.86], "largest_move_of_a_slab_atom_but_H_ang": 0.36, "bader_charge_e": 0.1, "atoms'_Hirshfeld_moments_muB": [0.0, 0.0, 0.0, 0.0], "moment_of_the_cell_muB": 0.0, "highest_filled_and_lowest_empty_level_on_the_mesh_from_the_vacuum_eV": [-5.46, -2.58], "binding_within_the_cluster_lifted_off_and_frozen_eV": 1.43, "binding_of_that_frozen_cluster_to_the_slab_eV": 0.56, "distance_to_its_periodic_image_ang": 10.3, "atoms_from_its_middle_ang": ["Zn 0.22 -0.92 1.21", "Zn 1.16 -0.22 -1.09", "Zn -1.39 -0.33 -0.63", "Zn 0.00 1.47 0.51"], "nearest_slab_atoms_ang": ["O 2.78 -0.73 -2.60", "H -1.09 2.07 -1.90", "H 3.69 -0.54 -2.33", "H 1.71 2.57 -1.91"]}}, "states_in_HSE06+D3(BJ)": {"flat": {"moment_of_the_cell_muB": 0.0, "highest_filled_and_lowest_empty_level_on_the_mesh_from_the_vacuum_eV": [-4.79, -2.17]}, "heaped": {"moment_of_the_cell_muB": 0.0, "highest_filled_and_lowest_empty_level_on_the_mesh_from_the_vacuum_eV": [-5.52, -2.33]}, "clean slab": {"band_edges_from_the_vacuum_on_a_2x2_mesh_through_Gamma_eV": [-9.17, -1.4]}, "D3's_part_of_heaped_less_flat_which_can_jump_with_coordination_eV": 0.23}, "lone_adatom": {"binding_against_the_free_atom_eV": {"r²SCAN+rVV10": 0.16, "PBEsol": 0.07, "rev-vdW-DF2": 0.12, "HSE06+D3(BJ)": 0.28}, "in_r²SCAN+rVV10": {"each_atom's_nearest_in_the_slab_ang": ["H 3.15, O 3.47, O 3.56, O 3.57, O 3.62"], "heights_over_the_clean_slab's_highest_atom_but_H_ang": [1.18], "largest_move_of_a_slab_atom_but_H_ang": 0.13, "bader_charge_e": 0.05, "atoms'_Hirshfeld_moments_muB": [0.0], "moment_of_the_cell_muB": 0.0, "highest_filled_and_lowest_empty_level_on_the_mesh_from_the_vacuum_eV": [-6.06, -1.5]}}, "free_atom's_unpaired_electrons": {"r²SCAN+rVV10": 0.0, "PBEsol": 0.0, "rev-vdW-DF2": 0.0, "HSE06+D3(BJ)": 0.0}, "bulk_metal_cohesive_energy_eV": {"r²SCAN+rVV10": 1.69, "PBEsol": 1.58, "rev-vdW-DF2": 1.1}, "clean_slab_in_r²SCAN+rVV10": {"band_edges_from_the_vacuum_on_a_2x2_mesh_through_Gamma_eV": [-8.31, -1.59]}, "other_runs": "Those of the lone adatom, the clean slab and the other references are in this pair's record of two atoms, and each smaller cluster's in its own.", "run_times": ["relaxations with a learned potential, and not DFT, 5 runs (116 atoms): 1 to 24 s each on one shared H100.", "search for a cluster's structures on the learned potential PET-MAD-S v1.6.0 (116 atoms): 1,050 s on 8 vCPUs (Intel Xeon).", "search for a cluster's structures on the learned potential PET-OMat-S v1.0.0 (116 atoms): 1,023 s on 8 vCPUs (AMD EPYC).", "r²SCAN+rVV10 points of a first look at a cluster, in the DFT code, 9 runs (116 atoms): 87 to 284 s each on 8 vCPUs (AMD EPYC, AMD EPYC 9755, Intel Xeon).", "r²SCAN+rVV10 points of a first look at a cluster (first steps chosen on PET-MAD-S v1.6.0, corrected to them), in the DFT code, 5 runs (116 atoms): 196 to 321 s each on 8 vCPUs (AMD EPYC, AMD EPYC 9755, Intel Xeon).", "r²SCAN+rVV10 points of a first look at a cluster (first steps chosen on PET-OMat-S v1.0.0, corrected to them), in the DFT code, 6 runs (116 atoms): 110 to 245 s each on 8 vCPUs (AMD EPYC, AMD EPYC 9755, Intel Xeon).", "r²SCAN+rVV10 points that relax a cluster, in the DFT code, 8 runs (116 atoms): 103 to 753 s each on 8 vCPUs (AMD EPYC, Intel Xeon).", "r²SCAN+rVV10 points that relax a cluster, with the search for lower states, in the DFT code, 4 runs (116 atoms): 160 to 843 s each on 16 vCPUs (AMD EPYC, Intel Xeon).", "PBEsol points that relax a cluster, with the search for lower states, in the DFT code, 2 runs (116 atoms): 136 to 204 s each on 16 vCPUs (AMD EPYC, Intel Xeon).", "rev-vdW-DF2 points that relax a cluster, with the search for lower states, in the DFT code, 2 runs (116 atoms): 151 to 575 s each on 16 vCPUs (AMD EPYC, Intel Xeon).", "HSE06+D3(BJ) single point of a cluster on its slab, with the search for lower states, in the DFT code, 2 runs (116 atoms): 771 to 1,045 s each on 32 vCPUs (AMD EPYC 9755, Intel Xeon).", "r²SCAN+rVV10 single points of a cluster lifted off its slab, with the search for lower states, in the DFT code, 2 runs (4 atoms): 91 to 182 s each on 8 vCPUs (Intel Xeon)."]}